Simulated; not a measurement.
{"series": "Paramagnetic B on a cation's site, where that cation's formal charge and the defect's charge add to +5, with S = 1", "what_changes": "the host or the site, and with them perhaps the atom that holds the spin", "about": "These values are gathered from the members' own records, and the series may have further members that aren't given here. A pair of members is compared in the methods that have both. The methods disagree on it if two put it in opposite orders, each by more than any stated margin, and it's otherwise too close to tell if one is within that margin. Signs are counted likewise. A percentage is null where the mean size is within the margin. Agreement between methods doesn't show that they're right.", "quantities": [{"quantity": "the isotropic hyperfine coupling of ¹¹B, in MHz", "methods_and_checks": ["These are calculated by DFT in VASP, in HSE06, a dielectric-dependent PBE0, r²SCAN and PBEsol, all at HSE06's static structure, with no spin–orbit coupling. Even in the hybrids, a small isotropic part can be off by tens of per cent or more for that reason, as each record's tests on radicals show. Each cell has one k-point. For the same spin density a coupling goes as 1/S. Against measured couplings, HSE06's median error in size was 7% for nuclei other than transition-metal guests' own, which passed our check, and 39% for those, which missed it: d³ and d⁵ ions were too small, and the d⁷ and d⁸ ions of Co, Ni and Cu too large."], "members": [{"member": "B_Ge(+1) in quartz-type GeO₂", "note": "perhaps not the lowest state", "HSE06": -18.7, "DD-PBE0": -20.1, "r²SCAN": -19.9, "PBEsol": -14.6}, {"member": "B_Hf(+1) in monoclinic HfO₂", "note": "perhaps not the lowest state", "HSE06": -0.18, "DD-PBE0": -0.17, "r²SCAN": -0.23, "PBEsol": -0.25}, {"member": "B_Si(+1) in hafnon, HfSiO₄", "note": "perhaps not the lowest state. In PBEsol its spin has another shape than in HSE06, and is probably another state's.", "HSE06": -19.0, "DD-PBE0": -19.2, "r²SCAN": -20.0, "PBEsol": -12.7}, {"member": "B_Si(+1) in orthorhombic Si₂N₂O", "HSE06": -15.7, "DD-PBE0": -16.6, "r²SCAN": -16.8, "PBEsol": -10.4}, {"member": "B_Si(+1) in α-quartz SiO₂", "note": "perhaps not the lowest state", "HSE06": -18.1, "DD-PBE0": -21.7, "r²SCAN": -17.8, "PBEsol": -12.1}], "agreement": {"margin": 1.0, "all methods": {"on_each_member's_sign": {"agree": 4, "disagree": 0, "too_close_to_tell": 1}, "on_each_pair's_order": {"agree": 6, "disagree": 2, "too_close_to_tell": 2}}, "DD-PBE0 against HSE06": {"on_each_member's_sign": {"agree": 4, "disagree": 0, "too_close_to_tell": 1}, "on_each_pair's_order": {"agree": 7, "disagree": 0, "too_close_to_tell": 3}, "mean_difference": -1.22, "mean_absolute_difference_as_percent_of_the_mean_size": 8.5, "mean_absolute_difference_in_changes_between_members_as_percent_of_their_mean_size": 20.7}, "r²SCAN against HSE06": {"on_each_member's_sign": {"agree": 4, "disagree": 0, "too_close_to_tell": 1}, "on_each_pair's_order": {"agree": 6, "disagree": 0, "too_close_to_tell": 4}, "mean_difference": -0.61, "mean_absolute_difference_as_percent_of_the_mean_size": 5.1, "mean_absolute_difference_in_changes_between_members_as_percent_of_their_mean_size": 10.0}, "PBEsol against HSE06": {"on_each_member's_sign": {"agree": 4, "disagree": 0, "too_close_to_tell": 1}, "on_each_pair's_order": {"agree": 7, "disagree": 0, "too_close_to_tell": 3}, "mean_difference": 4.33, "mean_absolute_difference_as_percent_of_the_mean_size": 30.4, "mean_absolute_difference_in_changes_between_members_as_percent_of_their_mean_size": 36.0}}}, {"quantity": "the net spin in the space that is nearer to the guest than to any other atom, in electrons", "methods_and_checks": ["These are calculated by DFT in VASP, in HSE06, a dielectric-dependent PBE0, r²SCAN and PBEsol, all at HSE06's static structure, with no spin–orbit coupling. Even in the hybrids, a small isotropic part can be off by tens of per cent or more for that reason, as each record's tests on radicals show. Each cell has one k-point. For the same spin density a coupling goes as 1/S. Against measured couplings, HSE06's median error in size was 7% for nuclei other than transition-metal guests' own, which passed our check, and 39% for those, which missed it: d³ and d⁵ ions were too small, and the d⁷ and d⁸ ions of Co, Ni and Cu too large."], "members": [{"member": "B_Ge(+1) in quartz-type GeO₂", "note": "perhaps not the lowest state", "HSE06": -0.035, "DD-PBE0": -0.037, "r²SCAN": -0.036, "PBEsol": -0.023}, {"member": "B_Hf(+1) in monoclinic HfO₂", "note": "perhaps not the lowest state", "HSE06": -0.001, "DD-PBE0": -0.001, "r²SCAN": -0.001, "PBEsol": -0.001}, {"member": "B_Si(+1) in hafnon, HfSiO₄", "note": "perhaps not the lowest state", "HSE06": -0.027, "DD-PBE0": -0.027, "r²SCAN": -0.032, "PBEsol": -0.025}, {"member": "B_Si(+1) in orthorhombic Si₂N₂O", "HSE06": -0.024, "DD-PBE0": -0.024, "r²SCAN": -0.028, "PBEsol": -0.014}, {"member": "B_Si(+1) in α-quartz SiO₂", "note": "perhaps not the lowest state", "HSE06": -0.035, "DD-PBE0": -0.042, "r²SCAN": -0.032, "PBEsol": -0.02}], "agreement": {"margin": 0.02, "all methods": {"on_each_member's_sign": {"agree": 2, "disagree": 0, "too_close_to_tell": 3}, "on_each_pair's_order": {"agree": 2, "disagree": 0, "too_close_to_tell": 8}}, "DD-PBE0 against HSE06": {"on_each_member's_sign": {"agree": 4, "disagree": 0, "too_close_to_tell": 1}, "on_each_pair's_order": {"agree": 4, "disagree": 0, "too_close_to_tell": 6}, "mean_difference": -0.0018, "mean_absolute_difference_as_percent_of_the_mean_size": 7.4, "mean_absolute_difference_in_changes_between_members_as_percent_of_their_mean_size": null}, "r²SCAN against HSE06": {"on_each_member's_sign": {"agree": 4, "disagree": 0, "too_close_to_tell": 1}, "on_each_pair's_order": {"agree": 4, "disagree": 0, "too_close_to_tell": 6}, "mean_difference": -0.0014, "mean_absolute_difference_as_percent_of_the_mean_size": 10.7, "mean_absolute_difference_in_changes_between_members_as_percent_of_their_mean_size": null}, "PBEsol against HSE06": {"on_each_member's_sign": {"agree": 2, "disagree": 0, "too_close_to_tell": 3}, "on_each_pair's_order": {"agree": 2, "disagree": 0, "too_close_to_tell": 8}, "mean_difference": 0.0078, "mean_absolute_difference_as_percent_of_the_mean_size": 32.0, "mean_absolute_difference_in_changes_between_members_as_percent_of_their_mean_size": null}}}]}